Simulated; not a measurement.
{"material": "I-42d CdSnP₂(100) on Cmcm Sr₃Sn₂O₇(100)", "family": "junctions of semiconductors and insulators", "design": {"substrate": "Sr3Sn2O7", "film": "CdSnP2", "fit": 1}, "method": "One abrupt interface between two stoichiometric slabs in vacuum, at 0 K, with the film strained to the substrate. Indices are on the axes of each space group's standard setting. Each crystal was relaxed beforehand in r²SCAN+rVV10 in VASP. The learned potential PET-MAD ranked its faces and endings, and with D3 chose the arrangement, and but for magnetic metals and some other magnets set the film's thinning and inner displacements and each slab's far face, which DFT holds as they are. r²SCAN+rVV10 in our DFT code (PAW, 480 eV, dipole correction) relaxed up to 6 Å on each side of the interface, and the same atoms of each slab alone, for up to three pairs of endings. The values are those of the pair with the highest work of separation less the cost of its two cuts, which is the potential's less what the bare slabs gain in DFT. Band edges are those of the unstrained bulk crystals in HSE06, plus any spin–orbit shift from r²SCAN in VASP, lined up by the atoms' potentials in each slab's middle, and followed to the interface along any field there.", "check_against_measurements": {"summary": "The valence offsets were compared with published measurements on 103 pairs, whatever face was measured, and the conduction offsets on 40, many of them derived from measured gaps. They were 0.91 and 0.93 eV off (root mean square). Half of the valence offsets were within 0.38 eV, but 19 missed by over 1 eV, and the worst by 3.9 eV. Sorted afterwards, those with a face that is said to be made neutral by a partly filled plane, or with a warning of a field, did no better than predicting no change, and those with a gap of over 6 eV were about 1.2 eV off. The work and the dipole are unchecked. About a fifth of the library was added after this comparison: most of its magnets, ordered alloys and semimetals, every crystal of over 24 atoms, and those with Pr, Nd or a noble gas.", "properties": {"valence offset": {"bar": "missed, with a mean error in a change of 0.92 eV, against a bar of 0.35 and 1.76 for predicting no change", "least_change_taken_as_resolved": "0.95 eV"}, "conduction offset": {"bar": "missed, with a mean error in a change of 0.70 eV, against a bar of 0.35 and 1.42 for predicting no change", "least_change_taken_as_resolved": "0.95 eV"}}}, "warnings": ["Nothing tests how far the two crystals would react in time, or whether this interface could be grown. Other faces, endings or oxygen contents can give very different values."], "caution": "Some of these results are doubtful; see the notes after them.", "substrate": {"formula": "Sr3Sn2O7", "space_group": "Cmcm", "lattice_lengths_A": [20.533, 5.791, 5.709], "face": "(100)", "cells_in_the_ending": 1, "outer_planes_before_relaxing": "Sr₂O₂, Sn₂O₂ at 1.9 Å, O₂ at 2.3 Å", "on_the_relaxed_bare_face": "each element's outermost atom lies at a depth of 0.0 Å for O, 0.2 Å for Sr and 2.0 Å for Sn", "hse06_gap_eV": 4.13, "r2scan_rvv10_gap_without_spin_orbit_coupling_eV": 3.16, "spin_orbit_coupling_included": true, "bare_ionisation_energy_eV": 5.35, "bare_electron_affinity_eV": 1.22}, "film": {"formula": "CdSnP2", "space_group": "I-42d", "lattice_lengths_A": [5.911, 5.911, 11.564], "face": "(100)", "cells_in_the_ending": 1, "outer_planes_before_relaxing": "P₂, Cd₂Sn₂ at 1.5 Å, P₄ at 3.0 Å (the cut goes through a plane of P₄, and leaves it partly filled, with P₂)", "on_the_relaxed_bare_face": "each element's outermost atom lies at a depth of 0.0 Å for P, 1.5 Å for Sn and 1.7 Å for Cd", "note": "The lattice lengths are the unstrained crystal's, and the bare levels the strained film's.", "hse06_gap_eV": 1.2, "r2scan_rvv10_gap_without_spin_orbit_coupling_eV": 0.82, "spin_orbit_coupling_included": true, "bare_ionisation_energy_eV": 5.45, "bare_electron_affinity_eV": 4.25}, "fit": "1 cell of CdSnP₂(100) on 2 of Sr₃Sn₂O₇(100), with [010] along [010], in 66.1 Å² and 160 atoms; the film is strained by −1.3% and −2.0% in the plane and +2.0% along its normal", "values": {"valence_offset_eV": 3.24, "conduction_offset_eV": 0.31, "work_of_separation_J_per_m2": 0.49, "shortest_distance_across_A": 1.7, "interface_dipole_eV": 3.34, "alignment": "staggered (type II), with the lower conduction edge in Sr₃Sn₂O₇ and the higher valence edge in CdSnP₂"}, "standard_errors": {}, "definitions": {"valence_offset_eV": "The film's valence edge less the substrate's.", "conduction_offset_eV": "The film's conduction edge less the substrate's.", "work_of_separation_J_per_m2": "The energy to part the interface into two relaxed slabs, with the film still strained.", "shortest_distance_across_A": "The shortest distance between an atom of the substrate and one of the film.", "interface_dipole_eV": "How far joining raises the film's levels against the substrate's, from where a common vacuum level puts them."}, "search": ["the learned potential PET-MAD, with D3's dispersion, relaxed 32 placings, and has a work of separation of 0.76 J/m² for this one", "Sr₃Sn₂O₇ ends, before relaxing and in one cell of its face, in Sr₂O₂, Sn₂O₂ at 1.9 Å, O₂ at 2.3 Å", "CdSnP₂ ends, before relaxing and in one cell of its face, in P₂, Cd₂Sn₂ at 1.5 Å, P₄ at 3.0 Å (the cut goes through a plane of P₄, and leaves it partly filled, with P₂)"], "other_endings": [], "bonding": "shortest distance across 1.70 Å (P–O, the film's atom first); contacts within 1.17 times their covalent radii and 0.7 Å of both atoms' shortest: P–O 3.0 per nm² at 1.70 Å, Sn–Sr 4.5 per nm² at 3.47–3.81 Å, Cd–Sr 4.5 per nm² at 3.53–3.72 Å", "structure": {"cell_A": [[0.0, 5.791, 0.0], [-11.418, 0.0, 0.0], [0.0, 0.0, 57.6]], "symbols": "O O Sr Sr O O Sn Sn O O Sr Sr O O O O Sn Sn O O Sr Sr O O O O Sr Sr O O Sn Sn O O Sr Sr O O O O Sn Sn O O Sr Sr O O O O Sr Sr O O Sn Sn O O Sr Sr O O O O Sn Sn O O Sr Sr O O O O Sr Sr O O Sn Sn O O Sr Sr O O O O Sn Sn O O Sr Sr O O P P Cd Cd Sn Sn P P P P Cd Cd Sn Sn P P P P Cd Cd Sn Sn P P P P Cd Cd Sn Sn P P P P Cd Cd Sn Sn P P P P Cd Cd Sn Sn P P P P Cd Cd Sn Sn P P P P Cd Cd Sn Sn P P", "substrate_atoms": 96, "positions_from_the_learned_potential_A": [[-4.27, 1.78, 6.82], [-1.44, 4.01, 6.82], [-4.28, 4.23, 7.04], [-1.44, 1.55, 7.04], [-2.86, 5.78, 8.57], [-5.72, 0.0, 8.56], [-4.28, 1.44, 8.81], [-1.43, 4.35, 8.82], [-2.85, 2.89, 9.13], [-5.7, 2.9, 9.12], [-1.43, 1.47, 10.85], [-4.28, 4.32, 10.84], [-1.43, 4.74, 10.83], [-4.29, 1.05, 10.83], [-2.85, 2.9, 12.56], [-5.71, 2.9, 12.56], [-1.43, 4.35, 12.85], [-4.28, 1.44, 12.85], [-2.85, 0.0, 13.09], [-5.71, 0.0, 13.09], [-1.43, 1.51, 14.67], [-4.28, 4.28, 14.67], [-1.43, 4.03, 14.88], [-4.28, 1.76, 14.88], [-4.28, 4.65, 17.05], [-1.43, 1.14, 17.05], [-4.28, 1.39, 17.26], [-1.43, 4.41, 17.26], [-2.85, 2.9, 18.83], [-5.71, 2.9, 18.83], [-4.28, 4.34, 19.08], [-1.43, 1.45, 19.08], [-2.85, 0.0, 19.37], [-5.71, 0.0, 19.37], [-1.38, 4.35, 21.04], [-4.25, 1.42, 21.09], [-1.35, 1.84, 21.11], [-4.44, 3.97, 21.12], [-2.72, 5.64, 22.75], [-5.61, 0.17, 23.05], [-1.43, 1.45, 23.11], [-4.3, 4.32, 23.11], [-3.01, 2.73, 23.26], [-5.86, 2.97, 23.47], [-1.71, 4.4, 24.99], [-4.15, 1.35, 24.98], [-1.51, 1.09, 25.11], [-4.16, 4.64, 25.1], [-9.98, 1.78, 6.82], [-7.15, 4.01, 6.82], [-9.99, 4.23, 7.04], [-7.15, 1.55, 7.04], [-8.57, 5.78, 8.57], [-0.01, 0.0, 8.56], [-9.99, 1.44, 8.81], [-7.14, 4.35, 8.82], [-8.56, 2.89, 9.13], [-11.41, 2.9, 9.12], [-7.14, 1.47, 10.85], [-9.99, 4.32, 10.84], [-7.14, 4.74, 10.83], [-10.0, 1.05, 10.83], [-8.56, 2.9, 12.56], [0.0, 2.9, 12.56], [-7.14, 4.35, 12.85], [-9.99, 1.44, 12.85], [-8.56, 0.0, 13.09], [0.0, 0.0, 13.09], [-7.14, 1.51, 14.67], [-9.99, 4.28, 14.67], [-7.14, 4.03, 14.88], [-9.99, 1.76, 14.88], [-9.99, 4.65, 17.05], [-7.14, 1.14, 17.05], [-9.99, 1.39, 17.26], [-7.14, 4.41, 17.26], [-8.56, 2.9, 18.83], [0.0, 2.9, 18.83], [-9.99, 4.34, 19.08], [-7.14, 1.45, 19.08], [-8.56, 0.0, 19.37], [0.0, 0.0, 19.37], [-7.09, 4.35, 21.01], [-9.98, 1.44, 21.01], [-7.2, 1.83, 21.12], [-10.02, 3.95, 21.12], [-8.36, 5.58, 22.93], [-11.18, 0.2, 22.94], [-7.19, 1.47, 23.1], [-9.98, 4.33, 23.1], [-8.75, 2.74, 23.5], [-0.15, 3.11, 23.48], [-7.07, 4.44, 24.97], [-10.26, 1.42, 25.04], [-7.47, 1.1, 25.33], [-9.71, 4.79, 25.24], [-3.76, 4.1, 50.78], [-2.23, 2.54, 50.7], [-9.59, 5.6, 48.88], [-5.56, 3.52, 49.09], [-3.02, 0.35, 49.28], [-0.25, 3.65, 49.32], [-1.76, 4.73, 47.63], [-10.49, 1.9, 47.83], [-4.66, 1.58, 47.78], [-7.5, 4.59, 47.8], [-3.22, 3.13, 46.29], [-0.33, 0.37, 46.2], [-8.94, 3.12, 46.28], [-6.09, 0.25, 46.25], [-7.49, 1.72, 44.81], [-4.63, 4.65, 44.75], [-10.36, 4.59, 44.75], [-1.78, 1.73, 44.69], [-8.9, 0.27, 43.25], [-6.08, 3.18, 43.25], [-3.22, 0.28, 43.24], [-0.34, 3.17, 43.24], [-1.78, 4.62, 41.79], [-10.34, 1.75, 41.74], [-4.65, 1.7, 41.74], [-7.49, 4.62, 41.67], [-3.19, 3.17, 40.23], [-0.37, 0.28, 40.23], [-8.93, 3.17, 40.22], [-6.05, 0.27, 40.22], [-7.49, 1.72, 38.78], [-4.63, 4.65, 38.72], [-10.36, 4.59, 38.72], [-1.78, 1.73, 38.66], [-8.9, 0.27, 37.22], [-6.08, 3.18, 37.21], [-3.22, 0.28, 37.21], [-0.34, 3.17, 37.21], [-1.78, 4.62, 35.76], [-10.34, 1.75, 35.7], [-4.65, 1.7, 35.7], [-7.49, 4.62, 35.64], [-3.19, 3.17, 34.2], [-0.37, 0.28, 34.2], [-8.93, 3.17, 34.19], [-6.05, 0.27, 34.19], [-7.49, 1.72, 32.74], [-4.63, 4.65, 32.69], [-10.36, 4.59, 32.69], [-1.78, 1.73, 32.62], [-8.95, 0.32, 31.23], [-6.14, 3.21, 31.23], [-3.23, 0.32, 31.19], [-0.37, 3.18, 31.18], [-1.79, 4.65, 29.66], [-10.32, 1.81, 29.62], [-4.76, 1.62, 29.69], [-7.54, 4.67, 29.67], [-3.81, 3.61, 28.51], [-11.34, 5.74, 28.34], [-8.68, 3.05, 28.19], [-5.77, 5.66, 28.19], [-6.83, 1.78, 26.7], [-10.44, 4.11, 26.59]], "relaxed_positions_A": [[-4.27, 1.78, 6.82], [-1.44, 4.01, 6.82], [-4.28, 4.23, 7.04], [-1.44, 1.55, 7.04], [-2.86, 5.78, 8.57], [-5.72, 0.0, 8.56], [-4.28, 1.44, 8.81], [-1.43, 4.35, 8.82], [-2.85, 2.89, 9.13], [-5.7, 2.9, 9.12], [-1.43, 1.47, 10.85], [-4.28, 4.32, 10.84], [-1.43, 4.74, 10.83], [-4.29, 1.05, 10.83], [-2.85, 2.9, 12.56], [-5.71, 2.9, 12.56], [-1.43, 4.35, 12.85], [-4.28, 1.44, 12.85], [-2.85, 0.0, 13.09], [-5.71, 0.0, 13.09], [-1.43, 1.51, 14.67], [-4.28, 4.28, 14.67], [-1.43, 4.03, 14.88], [-4.28, 1.76, 14.88], [-4.28, 4.65, 17.05], [-1.43, 1.14, 17.05], [-4.28, 1.39, 17.26], [-1.43, 4.41, 17.26], [-2.85, 2.9, 18.83], [-5.71, 2.9, 18.83], [-4.28, 4.34, 19.08], [-1.43, 1.45, 19.08], [-2.85, 0.0, 19.37], [-5.71, 0.0, 19.37], [-1.34, 4.35, 21.1], [-4.26, 1.42, 21.14], [-1.36, 1.84, 21.09], [-4.46, 3.96, 21.09], [-2.74, 5.63, 22.68], [-5.59, 0.23, 23.02], [-1.45, 1.43, 23.07], [-4.31, 4.33, 23.08], [-3.08, 2.68, 23.24], [-5.99, 3.09, 23.37], [-1.77, 4.31, 25.11], [-4.13, 1.34, 25.1], [-1.51, 1.04, 25.02], [-4.21, 4.63, 25.05], [-9.98, 1.78, 6.82], [-7.15, 4.01, 6.82], [-9.99, 4.23, 7.04], [-7.15, 1.55, 7.04], [-8.57, 5.78, 8.57], [-0.01, 0.0, 8.56], [-9.99, 1.44, 8.81], [-7.14, 4.35, 8.82], [-8.56, 2.89, 9.13], [-11.41, 2.9, 9.12], [-7.14, 1.47, 10.85], [-9.99, 4.32, 10.84], [-7.14, 4.74, 10.83], [-10.0, 1.05, 10.83], [-8.56, 2.9, 12.56], [0.0, 2.9, 12.56], [-7.14, 4.35, 12.85], [-9.99, 1.44, 12.85], [-8.56, 0.0, 13.09], [0.0, 0.0, 13.09], [-7.14, 1.51, 14.67], [-9.99, 4.28, 14.67], [-7.14, 4.03, 14.88], [-9.99, 1.76, 14.88], [-9.99, 4.65, 17.05], [-7.14, 1.14, 17.05], [-9.99, 1.39, 17.26], [-7.14, 4.41, 17.26], [-8.56, 2.9, 18.83], [0.0, 2.9, 18.83], [-9.99, 4.34, 19.08], [-7.14, 1.45, 19.08], [-8.56, 0.0, 19.37], [0.0, 0.0, 19.37], [-7.09, 4.35, 21.08], [-9.94, 1.44, 21.08], [-7.21, 1.81, 21.1], [-10.02, 3.97, 21.1], [-8.34, 5.56, 22.91], [-11.17, 0.21, 22.88], [-7.21, 1.49, 23.13], [-9.99, 4.34, 23.12], [-8.88, 2.64, 23.38], [-0.23, 3.16, 23.44], [-6.99, 4.51, 25.07], [-10.33, 1.44, 25.11], [-7.46, 1.15, 25.29], [-9.68, 4.79, 25.21], [-3.65, 3.99, 50.7], [-2.12, 2.43, 50.62], [-9.48, 5.49, 48.79], [-5.45, 3.41, 49.0], [-2.92, 0.24, 49.19], [-0.15, 3.54, 49.23], [-1.66, 4.61, 47.55], [-10.39, 1.79, 47.75], [-4.56, 1.47, 47.7], [-7.4, 4.48, 47.71], [-3.11, 3.02, 46.2], [-0.23, 0.26, 46.11], [-8.84, 3.01, 46.2], [-5.98, 0.14, 46.17], [-7.39, 1.61, 44.72], [-4.52, 4.54, 44.67], [-10.26, 4.48, 44.67], [-1.68, 1.61, 44.6], [-8.8, 0.16, 43.16], [-5.98, 3.07, 43.16], [-3.12, 0.17, 43.15], [-0.24, 3.06, 43.15], [-1.68, 4.51, 41.71], [-10.23, 1.64, 41.65], [-4.55, 1.59, 41.65], [-7.39, 4.51, 41.59], [-3.09, 3.05, 40.15], [-0.27, 0.17, 40.15], [-8.83, 3.06, 40.14], [-5.95, 0.16, 40.14], [-7.39, 1.61, 38.69], [-4.52, 4.54, 38.63], [-10.26, 4.48, 38.64], [-1.68, 1.61, 38.57], [-8.8, 0.16, 37.13], [-5.98, 3.07, 37.13], [-3.12, 0.17, 37.12], [-0.24, 3.06, 37.12], [-1.68, 4.51, 35.68], [-10.23, 1.64, 35.62], [-4.55, 1.59, 35.62], [-7.39, 4.51, 35.55], [-3.09, 3.05, 34.11], [-0.27, 0.17, 34.11], [-8.83, 3.06, 34.1], [-5.95, 0.16, 34.11], [-7.39, 1.61, 32.66], [-4.52, 4.54, 32.6], [-10.26, 4.48, 32.6], [-1.68, 1.61, 32.54], [-8.82, 0.17, 31.12], [-5.99, 3.07, 31.11], [-3.14, 0.17, 31.08], [-0.26, 3.09, 31.09], [-1.76, 4.44, 29.57], [-10.23, 1.66, 29.58], [-4.55, 1.61, 29.58], [-7.35, 4.59, 29.56], [-2.42, 2.24, 28.19], [-11.81, 6.05, 28.1], [-8.77, 3.12, 28.16], [-5.64, 5.71, 28.04], [-6.92, 1.92, 26.7], [-10.52, 4.21, 26.58]], "largest_force_eV_per_A": 0.03}, "notes_on_the_results": {"known_limit": "Our DFT code often warns that a k-mesh, which is shifted off Γ, lacks the crystal's symmetry. For 107 bulk crystals with that warning, the HSE06 gaps were within 0.1 eV of VASP's. Its effect on the slabs is untested. ", "warnings": ["CdSnP₂'s bare levels, and so the dipole, are those of its partly filled plane, and may be far from a real surface's. So may the line-up, where the crystals hardly bond."]}, "run_times": ["structure search with the learned potential PET-MAD and D3 (160 atoms): 458 s on 16 vCPUs (AMD EPYC).", "r²SCAN+rVV10 potentials and edges of a bulk crystal in our DFT code, 2 runs (8 to 24 atoms): 11 to 12 s each on 16 vCPUs (AMD EPYC).", "HSE06 band edges of a bulk crystal in our DFT code (24 atoms): 8 s on 60 vCPUs (AMD EPYC).", "HSE06 band edges of a bulk crystal in our DFT code (8 atoms): 9 s on 16 vCPUs (AMD EPYC).", "r²SCAN+rVV10 relaxation of a slab in our DFT code, 3 runs (64 to 160 atoms): 48 to 3,063 s each on 16 vCPUs (AMD EPYC, Intel Xeon).", "r²SCAN+rVV10 single point of a slab in our DFT code, 3 runs (64 to 160 atoms): 42 to 170 s each on 16 vCPUs (AMD EPYC)."]}